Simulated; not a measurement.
{"formula": "CsLa3CBr6", "space_group": "C2/m", "property": "orbital make-up of the electronic states", "method": {"name": "r²SCAN+rVV10, with Löwdin's projections of the states", "program": "our DFT code", "known_error": "In our tests on 61 crystals, our DFT code and VASP agreed within 0.05 eV on a centre and 1 point on a share nine times in ten, but another choice of orbitals often changes a share by 10 to 60% of itself, and typically moves a centre by 0.1 eV, or by 0.3 for an early metal's d and 0.7 for a metal's p."}, "notes": ["Our DFT code projects the states on free atoms' orbitals, made orthogonal by Löwdin's method, and our own script averages over energy, so counts and shares are approximate.", "A shell's centre is the mean energy of the middle 80% of its filled states, over all its element's atoms, and its marks are the means around their 10% and 90% points. Its count includes its share of the bonds, so a formally empty shell has one too.", "Energies are from the valence-band top, and states are counted down to −12 eV, or −17 for Cs 5p, La 5d, C 2p and Br 4p. A shell may have gaps between its marks, so its centre is a mean and needn't be a level. Weight in a distant band can pull a mark far out, and the centre too.", "The shares of the highest filled and the lowest empty state are means over any states that are degenerate with them. Those within 0.3 eV can differ, since a flatter band nearby can outweigh that state.", "The rest of the states lies in shells that aren't named, such as most elements' outer s, or in no orbital, as between the atoms. Most metals' empty p shells aren't projected on, so their neighbours' counts and shares take in part of that weight.", "The empty d shell of Cs isn't projected on, so the other atoms' shares take in part of that weight.", "The d shell of La is wide enough to take in part of the neighbours' states, so its weight in the filled states can be too high.", "The f shell of La is empty in the free atom, so its count is mixed in from other states, and its weight in the filled states depends much on the projection.", "r²SCAN puts the empty f levels of La too low, so their share of the lowest empty states can be too high.", "These states are calculated without spin–orbit coupling, which would split Br 4p and Cs 5p."], "caution": "The crystal's structure or ground state is in some doubt; see the notes after the results.", "structure": {"cell": {"a": 9.012, "b": 17.815, "c": 9.14, "beta": 91.8}, "sites": [["Cs", "4g", 0, 0.1573, 0], ["La", "4h", 0, 0.3275, 0.5], ["La", "4i", 0.2317, 0, 0.5791], ["La", "4i", 0.4147, 0, 0.2314], ["C", "4h", 0, 0.46, 0.5], ["Br", "4i", 0.0869, 0, 0.2777], ["Br", "4i", 0.2842, 0, 0.9057], ["Br", "8j", 0.1117, 0.3338, 0.8193], ["Br", "8j", 0.1829, 0.1668, 0.6075]], "relaxed_in": "r²SCAN+rVV10", "starting_structure": "a guess, made by putting other elements into another crystal's structure, and relaxing or resizing it with learned potentials"}, "values": {"filled_shells": {"Cs 5p": {"electrons_per_atom": 6.0, "centre_eV": -10.45, "lower_mark_eV": -10.5, "upper_mark_eV": -10.4}, "La 5d": {"electrons_per_atom": 1.8, "centre_eV": -3.88, "lower_mark_eV": null, "upper_mark_eV": -0.5}, "La 4f": {"electrons_per_atom": 0.2, "centre_eV": -3.58, "lower_mark_eV": -5.8, "upper_mark_eV": -1.2}, "C 2p": {"electrons_per_atom": 3.0, "centre_eV": -3.88, "lower_mark_eV": null, "upper_mark_eV": -1.5}, "Br 4p": {"electrons_per_atom": 5.4, "centre_eV": -5.08, "lower_mark_eV": -6.0, "upper_mark_eV": -4.2}}, "shares_within_0.3_eV_of_the_valence_band_top_percent": {"La 5d": 89, "La 4f": 6, "Br 4p": 2, "the rest": 3}, "shares_within_0.3_eV_of_the_conduction_band_bottom_percent": {"La 5d": 58, "La 4f": 28, "Br 4p": 7, "the rest": 6}, "shares_of_the_highest_filled_state_percent": {"La 5d": 86, "La 4f": 9, "Br 4p": 2, "the rest": 3}, "shares_of_the_lowest_empty_state_percent": {"La 5d": 64, "La 4f": 17, "Br 4p": 10, "the rest": 8}}, "ground_state": {"method": "r²SCAN+rVV10", "program": "our DFT code", "energy_above_hull_meV_per_atom": 0, "magnetic_order": "none"}, "notes_on_the_results": {"notes": ["Part of La 5d lies far down, among the s bands, which pull its lower mark down to −8.2 eV, so that isn't given as a value.", "Part of C 2p lies far down, among the s bands, which pull its lower mark down to −8.5 eV, so that isn't given as a value.", "The highest energy at which Cs 5p holds most of the states is −10.38 eV, and the next band begins 2.95 eV above that.", "The remaining notes are on the crystal's structure and ground state.", "The crystal's relaxation began in space group P-1 with 22 atoms in the primitive cell, and ended within 0.03 Å of the higher symmetry of space group C2/m.", "In r²SCAN+rVV10, a gap as narrow as this crystal's is often half the real one, or less."]}, "run_times": {"this_property": ["Our DFT code, r²SCAN+rVV10 single point with density of states (22 atoms, 4×4×4 k-mesh, 294-point k-mesh for the density of states): 58 s on 16 vCPUs (AMD EPYC)."]}}